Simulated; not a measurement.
{"series": "The ideal strength of rock-salt crystals in uniaxial strain normal to (1 1 1)", "what_changes": "the crystal", "about": "These values are gathered from the members' own records, and the series may have further members that aren't given here. A pair of members is compared in the methods that have both. The methods disagree on it if two put it in opposite orders, each by more than any stated margin, and it's otherwise too close to tell if one is within that margin. Signs are counted likewise. A percentage is null where the mean size is within the margin. Agreement between methods doesn't show that they're right.", "quantities": [{"quantity": "the peak stress, in GPa", "methods_and_checks": ["The ideal strength is the first peak of the true stress against the engineering strain, along a path that keeps the cell's periodicity and the symmetry that the load leaves. It is an upper bound for a crystal with no defects, and real ones usually fail far below it. Each functional followed its own path in VASP 6.6.1 (a patched build). Values of this sort haven't been checked against measurements."], "members": [{"member": "rock-salt TiN", "note": "In r²SCAN the path becomes unstable at about 11.7% strain and 50.7 GPa, which is 49% of its highest stress, by a soft phonon at q = (0, 0.5, -0.5). Beyond that the crystal would leave this path. It may fail there, or turn into a less symmetric form that carries more, which wasn't followed.", "r2SCAN": 104.1, "PBEsol": 101.2, "RPBE": 89.8}, {"member": "rock-salt ZrN", "note": "In r²SCAN the path becomes unstable at about 16.2% strain and 51.7 GPa, which is 60% of its highest stress, by a soft phonon at q = (0, 0.5, -0.5). Beyond that the crystal would leave this path. It may fail there, or turn into a less symmetric form that carries more, which wasn't followed.", "r2SCAN": 86.4, "PBEsol": 85.2, "RPBE": 75.8}, {"member": "rock-salt NbN", "note": "In r²SCAN this structure is unstable, or nearly so, even with no load: its lowest phonon is 10.63i THz at q = (1, 0, 0), and its stiffness's least eigenvalue 65 GPa. So the values are those of a crystal that may distort only as far as its cell and symmetry allow. The peak is far out, so a distortion that the path forbids may well set in much earlier.", "r2SCAN": 85.3, "PBEsol": 85.6, "RPBE": 75.2}], "agreement": {"margin": 0.2, "all methods": {"on_each_member's_sign": {"agree": 3, "disagree": 0}, "on_each_pair's_order": {"agree": 2, "disagree": 1}}, "PBEsol against r2SCAN": {"on_each_member's_sign": {"agree": 3, "disagree": 0}, "on_each_pair's_order": {"agree": 2, "disagree": 1}, "mean_difference": -1.27, "mean_absolute_difference_as_percent_of_the_mean_size": 1.6, "mean_absolute_difference_in_changes_between_members_as_percent_of_their_mean_size": 17.0}, "RPBE against r2SCAN": {"on_each_member's_sign": {"agree": 3, "disagree": 0}, "on_each_pair's_order": {"agree": 3, "disagree": 0}, "mean_difference": -11.7, "mean_absolute_difference_as_percent_of_the_mean_size": 12.7, "mean_absolute_difference_in_changes_between_members_as_percent_of_their_mean_size": 22.3}}}, {"quantity": "the strain at the peak, in per cent", "methods_and_checks": ["The ideal strength is the first peak of the true stress against the engineering strain, along a path that keeps the cell's periodicity and the symmetry that the load leaves. It is an upper bound for a crystal with no defects, and real ones usually fail far below it. Each functional followed its own path in VASP 6.6.1 (a patched build). Values of this sort haven't been checked against measurements."], "members": [{"member": "rock-salt TiN", "note": "In r²SCAN the path becomes unstable at about 11.7% strain and 50.7 GPa, which is 49% of its highest stress, by a soft phonon at q = (0, 0.5, -0.5). Beyond that the crystal would leave this path. It may fail there, or turn into a less symmetric form that carries more, which wasn't followed.", "r2SCAN": 45.0, "PBEsol": 45.0, "RPBE": 45.0}, {"member": "rock-salt ZrN", "note": "In r²SCAN the path becomes unstable at about 16.2% strain and 51.7 GPa, which is 60% of its highest stress, by a soft phonon at q = (0, 0.5, -0.5). Beyond that the crystal would leave this path. It may fail there, or turn into a less symmetric form that carries more, which wasn't followed.", "r2SCAN": 45.0, "PBEsol": 45.0, "RPBE": 45.0}, {"member": "rock-salt NbN", "note": "In r²SCAN this structure is unstable, or nearly so, even with no load: its lowest phonon is 10.63i THz at q = (1, 0, 0), and its stiffness's least eigenvalue 65 GPa. So the values are those of a crystal that may distort only as far as its cell and symmetry allow. The peak is far out, so a distortion that the path forbids may well set in much earlier.", "r2SCAN": 54.0, "PBEsol": 54.0, "RPBE": 51.0}], "agreement": {"margin": 2.0, "all methods": {"on_each_member's_sign": {"agree": 3, "disagree": 0}, "on_each_pair's_order": {"agree": 2, "disagree": 0, "too_close_to_tell": 1}}, "PBEsol against r2SCAN": {"on_each_member's_sign": {"agree": 3, "disagree": 0}, "on_each_pair's_order": {"agree": 2, "disagree": 0, "too_close_to_tell": 1}, "mean_difference": 0.0, "mean_absolute_difference_as_percent_of_the_mean_size": 0.0, "mean_absolute_difference_in_changes_between_members_as_percent_of_their_mean_size": 0.0}, "RPBE against r2SCAN": {"on_each_member's_sign": {"agree": 3, "disagree": 0}, "on_each_pair's_order": {"agree": 2, "disagree": 0, "too_close_to_tell": 1}, "mean_difference": -1.0, "mean_absolute_difference_as_percent_of_the_mean_size": 2.1, "mean_absolute_difference_in_changes_between_members_as_percent_of_their_mean_size": 33.3}}}]}